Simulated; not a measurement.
{"material": "P-4m2 AlInAs₂(100) [zincblende (110)] on P6₃/m Ba₄Ta₂O₉(10-10)", "family": "junctions of semiconductors and insulators", "design": {"substrate": "Ba4Ta2O9", "film": "AlInAs2", "fit": 1}, "method": "One abrupt interface between two stoichiometric slabs in vacuum, at 0 K, with the film strained to the substrate. Indices are on the axes of each space group's standard setting. Each crystal was relaxed beforehand in r²SCAN+rVV10 in VASP. The learned potential PET-MAD ranked its faces and endings, and with D3 chose the arrangement, and but for magnetic metals and some other magnets set the film's thinning and inner displacements and each slab's far face, which DFT holds as they are. r²SCAN+rVV10 in our DFT code (PAW, 480 eV, dipole correction) relaxed up to 6 Å on each side of the interface, and the same atoms of each slab alone, for up to three pairs of endings. The values are those of the pair with the highest work of separation less the cost of its two cuts, which is the potential's less what the bare slabs gain in DFT. Band edges are those of the unstrained bulk crystals in HSE06, plus any spin–orbit shift from r²SCAN in VASP, lined up by the atoms' potentials in each slab's middle, and followed to the interface along any field there.", "check_against_measurements": {"summary": "The valence offsets were compared with published measurements on 103 pairs, whatever face was measured, and the conduction offsets on 40, many of them derived from measured gaps. They were 0.91 and 0.93 eV off (root mean square). Half of the valence offsets were within 0.38 eV, but 19 missed by over 1 eV, and the worst by 3.9 eV. Sorted afterwards, those with a face that is said to be made neutral by a partly filled plane, or with a warning of a field, did no better than predicting no change, and those with a gap of over 6 eV were about 1.2 eV off. The work and the dipole are unchecked. About a fifth of the library was added after this comparison: most of its magnets, ordered alloys and semimetals, every crystal of over 24 atoms, and those with Pr, Nd or a noble gas.", "properties": {"valence offset": {"bar": "missed, with a mean error in a change of 0.92 eV, against a bar of 0.35 and 1.76 for predicting no change", "least_change_taken_as_resolved": "0.95 eV"}, "conduction offset": {"bar": "missed, with a mean error in a change of 0.70 eV, against a bar of 0.35 and 1.42 for predicting no change", "least_change_taken_as_resolved": "0.95 eV"}}}, "warnings": ["Under this face, AlInAs₂'s ordered cell has planes with unlike shares of In and Al, where a random alloy's are alike. So its bare levels and the values belong to this ordering and ending, and needn't be the alloy's.", "Only those faces of Ba₄Ta₂O₉ that have small cells were tried, so it may have one of lower energy.", "AlInAs₂ is a small ordered cell, which stands for a crystal whose mixed atoms are usually disordered. Its gap and band edges may differ from a random one's by a few tenths of an eV.", "Nothing tests how far the two crystals would react in time, or whether this interface could be grown. Other faces, endings or oxygen contents can give very different values."], "caution": "Some of these results are doubtful; see the notes after them.", "substrate": {"formula": "Ba4Ta2O9", "space_group": "P6_3/m", "lattice_lengths_A": [6.069, 6.069, 16.417], "face": "(10-10)", "cells_in_the_ending": 1, "outer_planes_before_relaxing": "Ba₂O₂, O at 0.7 Å, O at 1.2 Å, Ta₂ at 1.8 Å (the cut goes through a plane of O₃, and leaves it partly filled, with O)", "on_the_relaxed_bare_face": "each element's outermost atom lies at a depth of 0.0 Å for O, 0.0 Å for Ba and 1.6 Å for Ta", "hse06_gap_eV": 5.6, "r2scan_rvv10_gap_without_spin_orbit_coupling_eV": 4.56, "spin_orbit_coupling_included": true, "bare_ionisation_energy_eV": 4.69, "bare_electron_affinity_eV": -0.91}, "film": {"formula": "AlInAs2", "space_group": "P-4m2", "lattice_lengths_A": [4.14, 4.14, 5.898], "face": "(100)", "cells_in_the_ending": 1, "outer_planes_before_relaxing": "AlAs, InAs at 2.1 Å", "on_the_relaxed_bare_face": "each element's outermost atom lies at a depth of 0.0 Å for As, 0.8 Å for Al and 2.2 Å for In", "note": "The lattice lengths are the unstrained crystal's, and the bare levels the strained film's.", "hse06_gap_eV": 1.4, "r2scan_rvv10_gap_without_spin_orbit_coupling_eV": 1.22, "spin_orbit_coupling_included": true, "bare_ionisation_energy_eV": 5.47, "bare_electron_affinity_eV": 4.07}, "fit": "4 cells of AlInAs₂(100) on 1 of Ba₄Ta₂O₉(10-10), with [001] along [1-210], in 99.6 Å² and 216 atoms; the film is strained by +2.9% and −0.9% in the plane and −1.0% along its normal", "values": {"valence_offset_eV": 1.83, "conduction_offset_eV": -2.37, "work_of_separation_J_per_m2": 0.96, "shortest_distance_across_A": 1.77, "interface_dipole_eV": 2.61, "alignment": "straddling (type I), with the lower conduction edge in AlInAs₂ and the higher valence edge in AlInAs₂"}, "standard_errors": {}, "definitions": {"valence_offset_eV": "The film's valence edge less the substrate's.", "conduction_offset_eV": "The film's conduction edge less the substrate's.", "work_of_separation_J_per_m2": "The energy to part the interface into two relaxed slabs, with the film still strained.", "shortest_distance_across_A": "The shortest distance between an atom of the substrate and one of the film.", "interface_dipole_eV": "How far joining raises the film's levels against the substrate's, from where a common vacuum level puts them."}, "search": ["the learned potential PET-MAD, with D3's dispersion, relaxed 32 placings of 2 pairs of endings, and has a work of separation of 0.94 J/m² for this one", "Ba₄Ta₂O₉ ends, before relaxing and in one cell of its face, in Ba₂O₂, O at 0.7 Å, O at 1.2 Å, Ta₂ at 1.8 Å (the cut goes through a plane of O₃, and leaves it partly filled, with O)", "AlInAs₂ ends, before relaxing and in one cell of its face, in AlAs, InAs at 2.1 Å", "AlInAs₂'s indices are on its ordered cell's axes, and its (100) is the (110) face of its parent zincblende"], "other_endings": ["in the same DFT with AlInAs₂ ending in InAs, AlAs at 2.1 Å, which ranks 0.27 J/m² behind: valence offset +1.36 eV, conduction offset −2.84 eV, dipole +2.03 eV and work of separation 0.69 J/m², with a bare ionisation energy of 5.36 eV for AlInAs₂ and In–O nearest across (its joined cell's furthest atom, of In, moved 0.61 Å)"], "bonding": "shortest distance across 1.77 Å (Al–O, the film's atom first); contacts within 1.17 times their covalent radii and 0.7 Å of both atoms' shortest: Al–O 2.0 per nm² at 1.77–1.78 Å, As–Ba 4.0 per nm² at 3.23 Å", "structure": {"cell_A": [[6.069, 0.0, 0.0], [0.0, 16.417, 0.0], [0.0, 0.0, 60.48]], "symbols": "Ba Ba O O O O Ta Ta O O O O O Ba Ba Ba Ba O O O O O Ba Ba Ta Ta O O O O O O O O Ba Ba Ta Ta O O O O O Ba Ba Ba Ba O O O O O Ba Ba Ta Ta O O O O O O O O Ba Ba Ta Ta O O O O O Ba Ba Ba Ba O O O O O Ba Ba Ta Ta O O O O O O O O Ba Ba Ta Ta O O O O O Ba Ba Ba Ba O O O O O Ta Ta O O O O Ba Ba In As Al As In As Al As In As Al As In As Al As In As Al As In As Al As In As Al As In As Al As In As Al As In As Al As In As Al As In As Al As In As Al As In As Al As In As Al As In As Al As In As Al As In As Al As In As Al As In As Al As In As Al As In As Al As In As Al As In As Al As", "substrate_atoms": 120, "positions_from_the_learned_potential_A": [[3.09, 14.19, 6.78], [3.08, 10.43, 6.78], [5.56, 9.93, 6.78], [5.57, 14.69, 6.78], [1.23, 12.31, 7.41], [4.56, 12.31, 7.85], [0.01, 10.81, 8.33], [0.02, 13.81, 8.33], [1.65, 14.68, 8.79], [1.64, 9.92, 8.78], [4.83, 10.02, 9.54], [4.84, 14.6, 9.54], [0.3, 12.31, 9.9], [3.04, 12.32, 10.17], [3.11, 4.1, 10.53], [3.06, 16.41, 10.18], [3.05, 8.21, 10.19], [5.85, 4.1, 10.52], [1.49, 6.36, 10.89], [1.49, 1.84, 10.89], [4.53, 1.69, 11.38], [4.53, 6.51, 11.39], [6.06, 14.26, 11.86], [6.06, 10.38, 11.86], [0.06, 5.6, 11.85], [0.06, 2.6, 11.85], [2.64, 9.97, 11.99], [2.64, 14.66, 11.99], [1.48, 4.1, 12.54], [4.2, 12.31, 12.64], [4.83, 4.1, 12.89], [1.58, 12.31, 13.14], [0.42, 6.43, 13.54], [0.42, 1.77, 13.54], [3.03, 2.17, 13.65], [3.03, 6.04, 13.65], [3.03, 10.83, 13.65], [3.03, 13.8, 13.65], [4.66, 14.64, 14.11], [4.66, 9.98, 14.11], [1.82, 9.98, 14.83], [1.82, 14.64, 14.83], [3.32, 12.31, 15.16], [0.0, 12.31, 15.4], [0.0, 4.1, 15.4], [0.0, 0.0, 15.4], [0.0, 8.21, 15.4], [2.74, 4.1, 15.63], [4.25, 6.43, 15.97], [4.25, 1.77, 15.97], [1.4, 1.77, 16.69], [1.4, 6.43, 16.69], [3.03, 14.25, 17.15], [3.03, 10.38, 17.15], [3.03, 5.59, 17.15], [3.03, 2.62, 17.15], [5.65, 9.98, 17.26], [5.65, 14.64, 17.26], [4.49, 4.1, 17.66], [1.17, 12.31, 17.89], [1.87, 4.1, 18.16], [4.61, 12.31, 18.39], [3.45, 6.43, 18.79], [3.45, 1.77, 18.79], [0.0, 2.17, 18.9], [0.0, 6.04, 18.9], [0.0, 10.83, 18.9], [0.0, 13.8, 18.9], [1.63, 14.64, 19.36], [1.63, 9.98, 19.36], [4.85, 9.98, 20.08], [4.85, 14.64, 20.08], [0.29, 12.31, 20.42], [3.03, 12.31, 20.65], [3.03, 4.1, 20.65], [3.03, 0.0, 20.65], [3.03, 8.21, 20.65], [5.78, 4.1, 20.89], [1.21, 6.43, 21.23], [1.21, 1.77, 21.23], [4.44, 1.77, 21.95], [4.44, 6.43, 21.95], [6.07, 14.25, 22.41], [6.07, 10.38, 22.41], [6.07, 5.59, 22.41], [6.07, 2.62, 22.41], [2.62, 9.98, 22.52], [2.62, 14.64, 22.52], [1.44, 4.11, 22.95], [4.24, 12.3, 23.14], [4.89, 4.1, 23.4], [1.53, 12.31, 23.56], [0.36, 6.47, 24.06], [0.37, 1.75, 24.06], [3.04, 2.14, 24.15], [3.04, 6.12, 24.15], [2.99, 10.8, 24.2], [2.99, 13.79, 24.19], [4.59, 14.71, 24.64], [4.58, 9.86, 24.65], [1.56, 10.06, 25.19], [1.57, 14.54, 25.19], [3.31, 12.3, 25.53], [0.0, 12.32, 25.64], [6.06, 4.11, 25.82], [6.07, 16.36, 25.86], [6.07, 8.28, 25.96], [2.87, 4.09, 26.02], [4.32, 6.44, 26.63], [4.32, 1.75, 26.62], [1.44, 1.72, 27.04], [1.44, 6.45, 27.03], [2.97, 5.54, 27.6], [2.97, 2.63, 27.61], [4.42, 4.09, 28.12], [1.69, 4.08, 28.27], [3.27, 6.25, 29.4], [3.28, 1.93, 29.41], [5.93, 2.16, 29.15], [5.92, 6.0, 29.15], [5.36, 4.1, 53.04], [3.96, 6.15, 53.7], [2.77, 6.15, 51.56], [1.38, 4.1, 51.49], [5.79, 4.1, 49.41], [4.13, 6.16, 49.45], [2.77, 6.15, 47.39], [1.38, 4.1, 47.39], [5.8, 4.1, 45.34], [4.16, 6.16, 45.34], [2.77, 6.15, 43.29], [1.38, 4.1, 43.29], [5.8, 4.1, 41.24], [4.16, 6.16, 41.24], [2.77, 6.15, 39.19], [1.38, 4.1, 39.19], [5.8, 4.1, 37.14], [4.16, 6.16, 37.14], [2.77, 6.2, 35.08], [1.41, 4.11, 35.16], [5.78, 4.11, 33.18], [4.19, 6.2, 33.03], [2.66, 6.23, 31.07], [1.38, 4.1, 31.25], [5.36, 8.2, 53.04], [3.96, 10.25, 53.7], [2.77, 10.26, 51.56], [1.38, 8.2, 51.49], [5.79, 8.21, 49.41], [4.13, 10.26, 49.45], [2.77, 10.26, 47.39], [1.38, 8.2, 47.39], [5.8, 8.21, 45.34], [4.16, 10.26, 45.34], [2.77, 10.26, 43.29], [1.38, 8.2, 43.29], [5.8, 8.21, 41.24], [4.16, 10.26, 41.24], [2.77, 10.26, 39.19], [1.38, 8.2, 39.19], [5.8, 8.21, 37.14], [4.16, 10.26, 37.14], [2.76, 10.28, 35.12], [1.37, 8.24, 35.07], [5.85, 8.22, 32.96], [4.18, 10.28, 33.08], [2.38, 10.35, 31.45], [1.27, 8.34, 30.79], [5.36, 12.31, 53.04], [3.96, 14.36, 53.7], [2.77, 14.36, 51.56], [1.38, 12.31, 51.49], [5.79, 12.31, 49.41], [4.13, 14.36, 49.45], [2.77, 14.36, 47.39], [1.38, 12.31, 47.39], [5.8, 12.31, 45.34], [4.16, 14.37, 45.34], [2.77, 14.36, 43.29], [1.38, 12.31, 43.29], [5.8, 12.31, 41.24], [4.16, 14.37, 41.24], [2.77, 14.36, 39.19], [1.38, 12.31, 39.19], [5.8, 12.31, 37.14], [4.16, 14.37, 37.14], [2.76, 14.34, 35.13], [1.34, 12.31, 35.04], [5.84, 12.31, 32.88], [4.19, 14.35, 33.1], [2.39, 14.28, 31.48], [1.24, 12.32, 30.61], [5.36, 16.41, 53.04], [3.96, 2.04, 53.7], [2.77, 2.05, 51.56], [1.38, 16.41, 51.49], [5.79, 16.42, 49.41], [4.13, 2.05, 49.45], [2.77, 2.05, 47.39], [1.38, 16.41, 47.39], [5.8, 16.42, 45.34], [4.16, 2.05, 45.34], [2.77, 2.05, 43.29], [1.38, 16.41, 43.29], [5.8, 16.42, 41.24], [4.16, 2.05, 41.24], [2.77, 2.05, 39.19], [1.38, 16.41, 39.19], [5.8, 16.42, 37.14], [4.16, 2.05, 37.14], [2.77, 2.03, 35.09], [1.38, 16.4, 35.09], [5.84, 16.41, 33.01], [4.19, 2.03, 33.04], [2.68, 1.97, 31.09], [1.29, 16.3, 30.88]], "relaxed_positions_A": [[3.09, 14.19, 6.78], [3.08, 10.43, 6.78], [5.56, 9.93, 6.78], [5.57, 14.69, 6.78], [1.23, 12.31, 7.41], [4.56, 12.31, 7.85], [0.01, 10.81, 8.33], [0.02, 13.81, 8.33], [1.65, 14.68, 8.79], [1.64, 9.92, 8.78], [4.83, 10.02, 9.54], [4.84, 14.6, 9.54], [0.3, 12.31, 9.9], [3.04, 12.32, 10.17], [3.11, 4.1, 10.53], [3.06, 16.41, 10.18], [3.05, 8.21, 10.19], [5.85, 4.1, 10.52], [1.49, 6.36, 10.89], [1.49, 1.84, 10.89], [4.53, 1.69, 11.38], [4.53, 6.51, 11.39], [6.06, 14.26, 11.86], [6.06, 10.38, 11.86], [0.06, 5.6, 11.85], [0.06, 2.6, 11.85], [2.64, 9.97, 11.99], [2.64, 14.66, 11.99], [1.48, 4.1, 12.54], [4.2, 12.31, 12.64], [4.83, 4.1, 12.89], [1.58, 12.31, 13.14], [0.42, 6.43, 13.54], [0.42, 1.77, 13.54], [3.03, 2.17, 13.65], [3.03, 6.04, 13.65], [3.03, 10.83, 13.65], [3.03, 13.8, 13.65], [4.66, 14.64, 14.11], [4.66, 9.98, 14.11], [1.82, 9.98, 14.83], [1.82, 14.64, 14.83], [3.32, 12.31, 15.16], [0.0, 12.31, 15.4], [0.0, 4.1, 15.4], [0.0, 0.0, 15.4], [0.0, 8.21, 15.4], [2.74, 4.1, 15.63], [4.25, 6.43, 15.97], [4.25, 1.77, 15.97], [1.4, 1.77, 16.69], [1.4, 6.43, 16.69], [3.03, 14.25, 17.15], [3.03, 10.38, 17.15], [3.03, 5.59, 17.15], [3.03, 2.62, 17.15], [5.65, 9.98, 17.26], [5.65, 14.64, 17.26], [4.49, 4.1, 17.66], [1.17, 12.31, 17.89], [1.87, 4.1, 18.16], [4.61, 12.31, 18.39], [3.45, 6.43, 18.79], [3.45, 1.77, 18.79], [0.0, 2.17, 18.9], [0.0, 6.04, 18.9], [0.0, 10.83, 18.9], [0.0, 13.8, 18.9], [1.63, 14.64, 19.36], [1.63, 9.98, 19.36], [4.85, 9.98, 20.08], [4.85, 14.64, 20.08], [0.29, 12.31, 20.42], [3.03, 12.31, 20.65], [3.03, 4.1, 20.65], [3.03, 0.0, 20.65], [3.03, 8.21, 20.65], [5.78, 4.1, 20.89], [1.21, 6.43, 21.23], [1.21, 1.77, 21.23], [4.44, 1.77, 21.95], [4.44, 6.43, 21.95], [6.07, 14.25, 22.41], [6.07, 10.38, 22.41], [6.07, 5.59, 22.41], [6.07, 2.62, 22.41], [2.62, 9.98, 22.52], [2.62, 14.64, 22.52], [1.45, 4.1, 22.95], [4.25, 12.31, 23.14], [4.89, 4.1, 23.41], [1.56, 12.31, 23.52], [0.37, 6.45, 24.06], [0.37, 1.75, 24.06], [3.04, 2.11, 24.15], [3.04, 6.09, 24.15], [2.98, 10.82, 24.19], [2.98, 13.81, 24.19], [4.58, 14.73, 24.64], [4.58, 9.9, 24.64], [1.56, 10.08, 25.18], [1.56, 14.55, 25.18], [3.3, 12.31, 25.53], [-0.06, 12.31, 25.57], [6.07, 4.1, 25.81], [6.05, 16.35, 25.91], [6.05, 8.28, 25.9], [2.88, 4.1, 26.04], [4.34, 6.42, 26.62], [4.33, 1.79, 26.62], [1.46, 1.72, 27.05], [1.46, 6.49, 27.05], [2.98, 5.56, 27.61], [2.98, 2.65, 27.61], [4.42, 4.1, 28.16], [1.69, 4.11, 28.27], [3.28, 6.27, 29.42], [3.28, 1.94, 29.42], [5.93, 2.18, 29.13], [5.94, 6.03, 29.13], [5.39, 4.1, 53.11], [3.99, 6.15, 53.78], [2.79, 6.15, 51.63], [1.41, 4.1, 51.57], [5.82, 4.1, 49.49], [4.16, 6.15, 49.53], [2.79, 6.15, 47.47], [1.41, 4.1, 47.47], [5.83, 4.1, 45.42], [4.18, 6.16, 45.42], [2.79, 6.15, 43.37], [1.41, 4.1, 43.37], [5.83, 4.1, 41.32], [4.18, 6.16, 41.32], [2.79, 6.15, 39.27], [1.41, 4.1, 39.27], [5.83, 4.1, 37.22], [4.18, 6.16, 37.22], [2.8, 6.17, 35.15], [1.43, 4.1, 35.22], [5.82, 4.1, 33.2], [4.2, 6.17, 33.07], [2.68, 6.23, 31.09], [1.39, 4.11, 31.23], [5.39, 8.2, 53.11], [3.99, 10.25, 53.78], [2.79, 10.25, 51.63], [1.41, 8.2, 51.57], [5.82, 8.21, 49.49], [4.16, 10.26, 49.53], [2.79, 10.26, 47.47], [1.41, 8.2, 47.47], [5.83, 8.21, 45.42], [4.18, 10.26, 45.42], [2.79, 10.26, 43.37], [1.41, 8.2, 43.37], [5.83, 8.21, 41.32], [4.18, 10.26, 41.32], [2.79, 10.26, 39.27], [1.41, 8.2, 39.27], [5.83, 8.21, 37.22], [4.18, 10.26, 37.22], [2.78, 10.27, 35.21], [1.39, 8.22, 35.16], [5.86, 8.19, 33.05], [4.22, 10.26, 33.19], [2.39, 10.33, 31.6], [1.29, 8.33, 30.89], [5.39, 12.31, 53.11], [3.99, 14.36, 53.78], [2.79, 14.36, 51.63], [1.41, 12.31, 51.57], [5.82, 12.31, 49.49], [4.16, 14.36, 49.53], [2.79, 14.36, 47.47], [1.41, 12.31, 47.47], [5.83, 12.31, 45.42], [4.18, 14.37, 45.42], [2.79, 14.36, 43.37], [1.41, 12.31, 43.37], [5.83, 12.31, 41.32], [4.18, 14.37, 41.32], [2.79, 14.36, 39.27], [1.41, 12.31, 39.27], [5.83, 12.31, 37.22], [4.18, 14.37, 37.22], [2.78, 14.35, 35.21], [1.37, 12.31, 35.14], [5.84, 12.31, 33.01], [4.22, 14.37, 33.19], [2.39, 14.3, 31.6], [1.27, 12.31, 30.78], [5.39, 16.41, 53.11], [3.99, 2.04, 53.78], [2.79, 2.05, 51.63], [1.41, 16.41, 51.57], [5.82, 16.41, 49.49], [4.16, 2.05, 49.53], [2.79, 2.05, 47.47], [1.41, 16.41, 47.47], [5.83, 16.41, 45.42], [4.18, 2.05, 45.42], [2.79, 2.05, 43.37], [1.41, 16.41, 43.37], [5.83, 16.41, 41.32], [4.18, 2.05, 41.32], [2.79, 2.05, 39.27], [1.41, 16.41, 39.27], [5.83, 16.41, 37.22], [4.18, 2.05, 37.22], [2.8, 2.03, 35.15], [1.39, 16.41, 35.15], [5.86, 16.44, 33.05], [4.19, 2.04, 33.07], [2.68, 1.98, 31.09], [1.29, 16.3, 30.89]], "largest_force_eV_per_A": 0.038}, "notes_on_the_results": {"warnings": ["Ba₄Ta₂O₉'s bare levels, and so the dipole, are those of its partly filled plane, and may be far from a real surface's. So may the line-up, where the crystals hardly bond."]}, "run_times": ["structure search with the learned potential PET-MAD and D3 (216 atoms): 442 s on 16 vCPUs (AMD EPYC).", "r²SCAN+rVV10 potentials and edges of a bulk crystal in our DFT code, 2 runs (4 to 30 atoms): 4 to 9 s each on 16 vCPUs (AMD EPYC).", "HSE06 band edges of a bulk crystal in our DFT code (30 atoms): 21 s on 60 vCPUs (AMD EPYC).", "HSE06 band edges of a bulk crystal in our DFT code (4 atoms): 7 s on 16 vCPUs (AMD EPYC).", "r²SCAN+rVV10 relaxation of a slab in our DFT code, 5 runs (96 to 216 atoms): 114 to 3,632 s each on 16 vCPUs (AMD EPYC, Intel Xeon).", "r²SCAN+rVV10 single point of a slab in our DFT code, 5 runs (96 to 216 atoms): 72 to 896 s each on 16 vCPUs (AMD EPYC, Intel Xeon)."]}